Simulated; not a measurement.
{"title": "Ordered monolayers of R–Si(OH)₃ (R = octadecyl) on hydroxylated monoclinic HfO₂(-111), with 2.3 terminal OH and 2.3 bridging OH per nm²", "method": "Plane-wave PAW DFT in VASP 6.6.1, at 0 K with no vibrations. rev-vdW-DF2 relaxed the structures, and r²SCAN+rVV10, optB88-vdW and BEEF-vdW are single points on those. The three vdW-DFs use VASP's recommended PAW datasets at 500 eV, and r²SCAN+rVV10 harder ones at 600 eV. The single points have real-space projectors, a dipole correction and on a metal a finer mesh of k-points than the relaxations. Smearing is Gaussian, of 0.15 eV on a metal and otherwise 0.03, and energies are extrapolated to none. At each density, rigid molecules with extended chains were packed from random starts, the learned potential PET-MAD-S with D3 relaxed and varied the best of those, and DFT relaxed the lowest few. The free molecule is the lowest of up to four conformers, with its chain extended. Where a layer seemed to lie too high it had a further start, which was built from a like layer with another tail or on a like face, or came from a longer search on the potential.", "known_errors": "This kind of calculation missed our marks against measured monolayers, each of which was compared at its measured density, or else at the one with the lowest energy per molecule. For 33 layers the change of work function was off by 0.5 to 0.6 eV (69 to 87%, by the functional), mostly too negative, which is about as poor as guessing one value. Only 8 of those were measured from a clean face, and there rev-vdW-DF2 was off by 0.4 eV (56%). The tilts of 22 were off by 23° (109%), mostly too large. The thicknesses of 13 were off by 18%, and the densities of 18 by 19%, both mostly too small. The energies are unchecked. A second, harder search of 55 random layers found a packing over 0.1 eV lower for 3 of them, by up to 0.3 eV (16%). It moved their changes of work function, which depend strongly on the packing, by about 0.14 eV (12%) on average, and by up to 1.6 eV. Finer k-points moved 16 layers' energies by at most 0.02 eV (0.3% on average). The layer is a perfect crystal with at most three molecules in its cell, on a flat face. So small a cell can space the heads unevenly, which overstates a layer's crowding. A real layer has disordered chains, domains and pinholes, and may rebuild the face, as thiolates do on Cu, Ag and Au by binding adatoms. The search started from the stated form of the head, with acidic protons free to move, so another form may be lower. No barrier to forming the layer, or to its falling apart, was calculated. The energies leave out the entropy that a gas loses on binding, and any solvent, so they don't by themselves say which density forms. Its silanols aren't condensed with each other, as a real silane layer's partly are.", "face": {"name": "hydroxylated monoclinic HfO₂(-111), with 2.3 terminal OH and 2.3 bridging OH per nm²", "made": "The slab was cut from the bulk crystal, with 3 trilayers, of which the lowest is held. Water was split on it, at places that were sought with the learned potential PET-MAD and ranked in r²SCAN+rVV10. Its back has the same ending, which is held too. It keeps the lattice constants of r²SCAN+rVV10, and was relaxed again in each layer's own cell.", "caveat": "A terminal OH can lean over to bridge two Hf at almost no change of energy, so an adsorbate can move it. On the like face of ZrO₂ every OH is bridging."}, "molecule": {"formula": "C₁₈H₄₀O₃Si", "smiles": "O[Si](O)(O)CCCCCCCCCCCCCCCCCC", "R": "octadecyl"}, "equation": "O–H* + R–Si(OH)₃ → O–Si(OH)₂R* + H₂O", "notation": "* marks what is on the face, and a negative energy is downhill from the clean face and the gas. A tilt is from the face's normal, and the thickness runs from the clean face's highest atom to each molecule's highest, both other than H, and is averaged over the cell's molecules. The change of work function is that of the vacuum level over the face, against that under the slab. It leaves out band bending.", "layers": [{"molecules_per_nm²": 4.58, "area_per_molecule_Å²": 21.8, "molecules_in_the_cell": 2, "k_points": "3×3", "energy_of_the_equation_per_molecule_eV": {"rev-vdW-DF2": -2.41, "r²SCAN+rVV10": -2.55, "optB88-vdW": -3.1, "BEEF-vdW": -1.3}, "energy_per_area_in_rev-vdW-DF2_eV_per_nm²": -11.1, "tilt_of_each_tail_degrees": [40, 40], "thickness_Å": 19.2, "gauche_bonds_within_the_cell's_tails": 0, "each_molecule's_bonds_to_the_face_Å": ["Si–O 1.68", "Si–O 1.65, Si–O 1.87, O–Hf 2.12, O–Hf 2.29"], "packings_relaxed_with_the_potential": 80, "DFT's_other_packings_above_it_eV_per_molecule": [0.01, 0.09]}, {"molecules_per_nm²": 2.29, "area_per_molecule_Å²": 43.7, "molecules_in_the_cell": 1, "k_points": "3×3", "energy_of_the_equation_per_molecule_eV": {"rev-vdW-DF2": -3.0, "r²SCAN+rVV10": -3.16, "optB88-vdW": -3.68, "BEEF-vdW": -2.39}, "energy_per_area_in_rev-vdW-DF2_eV_per_nm²": -6.9, "tilt_of_each_tail_degrees": [67], "thickness_Å": 10.4, "gauche_bonds_within_the_cell's_tails": 0, "each_molecule's_bonds_to_the_face_Å": ["Si–O 1.64, O–Hf 2.16"], "packings_relaxed_with_the_potential": 80, "DFT's_other_packings_above_it_eV_per_molecule": [0.21, 0.25, 0.29], "doubts": ["Some of these results are doubtful; see the notes after them."], "notes_on_the_results": {"doubts": ["Protons moved as it relaxed. In each cell the molecules have given 1 to the face, where by the equation they give none. The values are of the relaxed structure.", "Protons have made water of 1 of the face's own O in each cell, which stays in the layer.", "One of the face's O has moved by 1.3 Å under the layer, and the values include that change of the face."]}}], "between_the_densities": {"molecules_per_nm²_with_the_lowest_energy_per_molecule": {"rev-vdW-DF2": 2.29, "r²SCAN+rVV10": 2.29, "optB88-vdW": 2.29, "BEEF-vdW": 2.29}, "one_density_is_within_0.05_eV_of_the_lowest_in_every_method": true, "energy_of_each_added_molecule_eV": {"from 2.29 to 4.58 per nm²": {"rev-vdW-DF2": -1.8, "r²SCAN+rVV10": -1.9, "optB88-vdW": -2.5, "BEEF-vdW": -0.2}}, "note": "An added molecule's energy is a small difference between two layers, which magnifies their errors several times."}, "structure_of_one_layer": {"molecules_per_nm²": 4.58, "cell_Å": [[6.265, 3.678, 0.0], [-5.605, 3.678, 0.0], [0.0, 0.0, 54.0]], "atoms_Å": ["O 0.93 4.41 1.55 held", "H 0.15 4.44 1.00 held", "O -4.04 3.06 2.19 held", "H 1.71 6.00 1.79 held", "O 4.99 4.11 2.72 held", "O -1.43 4.20 2.89 held", "Hf -2.37 2.31 3.26 held", "O 1.74 1.99 3.31 held", "Hf 3.76 2.56 3.47 held", "Hf 0.65 3.84 3.48 held", "O 2.65 4.37 3.53 held", "Hf 0.51 0.41 3.79 held", "O 0.21 5.79 4.19 held", "O -0.56 2.25 4.38 held", "O -3.37 3.20 4.73 held", "O 3.70 2.77 5.43", "O 1.01 3.83 5.80", "O 0.21 0.30 5.95", "Hf -0.12 5.66 6.30", "Hf -0.27 2.29 6.57", "O -1.39 4.08 6.60", "Hf -3.36 3.49 6.75", "O -2.24 1.68 6.70", "Hf 2.77 3.79 7.00", "O 1.77 1.80 7.35", "O 1.62 5.63 7.52", "O 4.54 2.95 7.86", "O -0.27 2.58 8.63", "O -3.04 3.49 8.92", "O 2.44 3.70 9.11", "Hf 1.46 1.68 9.46", "O 0.03 5.07 9.93", "Hf 1.96 5.64 9.77", "Hf 4.48 3.19 9.87", "O -5.38 3.78 9.90", "Hf -1.27 3.54 10.15", "O -2.20 1.57 10.45", "O -2.36 5.33 10.43", "O 0.58 2.54 11.22", "O 1.99 5.49 11.83", "Si 0.93 2.09 12.79", "O 2.55 1.78 13.06", "O 0.30 0.55 13.05", "C 0.33 3.41 13.97", "C 0.48 3.34 15.51", "C -0.21 4.58 16.12", "C -0.24 4.68 17.65", "C -1.01 5.93 18.11", "C -1.09 6.13 19.63", "C -1.88 7.38 20.04", "C -1.96 7.59 21.55", "C -2.74 8.84 21.96", "C -2.84 9.04 23.48", "C -3.61 10.29 23.90", "C -3.71 10.48 25.41", "C -4.47 11.74 25.83", "C -4.57 11.92 27.35", "C -5.33 13.19 27.76", "C -5.44 13.38 29.27", "C -6.19 14.66 29.66", "C -6.31 14.87 31.17", "H 3.21 2.46 12.74", "H 0.77 -0.23 12.64", "H 0.84 4.31 13.59", "H -0.73 3.58 13.75", "H 1.54 3.31 15.80", "H 0.02 2.42 15.90", "H -1.25 4.60 15.75", "H 0.27 5.49 15.71", "H -0.71 3.78 18.08", "H 0.79 4.71 18.05", "H -2.04 5.89 17.70", "H -0.56 6.83 17.65", "H -0.06 6.19 20.05", "H -1.55 5.24 20.09", "H -1.42 8.27 19.57", "H -2.90 7.32 19.62", "H -2.42 6.70 22.02", "H -0.94 7.65 21.97", "H -3.77 8.79 21.54", "H -2.28 9.74 21.50", "H -1.82 9.08 23.90", "H -3.31 8.15 23.94", "H -3.14 11.18 23.45", "H -4.63 10.25 23.47", "H -4.19 9.59 25.86", "H -2.69 10.51 25.84", "H -5.49 11.71 25.40", "H -3.99 12.63 25.38", "H -3.55 11.95 27.78", "H -5.06 11.04 27.80", "H -4.84 14.07 27.31", "H -6.35 13.16 27.32", "H -5.93 12.51 29.73", "H -4.42 13.41 29.72", "H -5.69 15.53 29.20", "H -7.20 14.63 29.21", "H -5.32 14.94 31.64", "H -6.86 15.80 31.40", "H -6.85 14.04 31.65", "Si 3.57 5.28 12.26", "O 4.23 6.93 12.11", "O 4.23 3.58 12.11", "C 3.65 5.13 14.15", "C 3.00 6.25 14.95", "C 3.10 6.12 16.47", "C 2.39 7.30 17.12", "C 2.40 7.34 18.65", "C 1.64 8.57 19.15", "C 1.59 8.72 20.67", "C 0.82 9.96 21.10", "C 0.73 10.15 22.61", "C -0.05 11.40 23.01", "C -0.14 11.60 24.52", "C -0.91 12.86 24.92", "C -1.01 13.05 26.43", "C -1.78 14.31 26.84", "C -1.88 14.50 28.35", "C -2.63 15.77 28.76", "C -2.74 15.96 30.27", "C -3.49 17.23 30.68", "H 3.83 7.73 12.59", "H 5.10 3.64 12.63", "H 3.17 4.17 14.41", "H 4.71 5.01 14.47", "H 1.93 6.33 14.68", "H 3.43 7.23 14.67", "H 4.16 6.08 16.78", "H 2.64 5.17 16.80", "H 2.84 8.24 16.74", "H 1.34 7.33 16.77", "H 3.44 7.36 19.02", "H 1.94 6.42 19.05", "H 0.61 8.54 18.76", "H 2.10 9.48 18.71", "H 1.13 7.82 21.12", "H 2.62 8.76 21.08", "H 1.28 10.85 20.64", "H -0.21 9.91 20.68", "H 1.75 10.20 23.03", "H 0.26 9.26 23.07", "H -1.07 11.35 22.58", "H 0.43 12.29 22.55", "H -0.62 10.72 24.98", "H 0.88 11.64 24.95", "H -0.43 13.75 24.46", "H -1.93 12.82 24.49", "H 0.01 13.09 26.86", "H -1.50 12.17 26.88", "H -2.80 14.28 26.40", "H -1.29 15.20 26.39", "H -2.36 13.62 28.80", "H -0.86 14.54 28.78", "H -2.14 16.65 28.31", "H -3.65 15.74 28.32", "H -3.23 15.07 30.71", "H -1.72 15.97 30.70", "H -4.52 17.22 30.29", "H -3.54 17.34 31.77", "H -2.99 18.13 30.28"]}, "run_times": ["rev-vdW-DF2 relaxation of a molecule in VASP, with the learned potential PET-MAD-S choosing the steps, 2 runs (62 atoms): 624 to 1,097 s each on 32 vCPUs (AMD EPYC, Intel Xeon).", "single points of a molecule in VASP, in rev-vdW-DF2, optB88-vdW, BEEF-vdW (62 atoms): 635 s on 32 vCPUs (AMD EPYC).", "single points of a molecule in VASP, in r²SCAN+rVV10 (62 atoms): 420 s on 32 vCPUs (AMD EPYC).", "rev-vdW-DF2 relaxation of a molecule in VASP, with the learned potential PET-MAD-S choosing the steps (3 atoms): 206 s on 8 vCPUs (AMD EPYC).", "single points of a molecule in VASP, in rev-vdW-DF2, optB88-vdW, BEEF-vdW (3 atoms): 410 s on 8 vCPUs (AMD EPYC).", "single points of a molecule in VASP, in r²SCAN+rVV10 (3 atoms): 295 s on 8 vCPUs (AMD EPYC).", "search over packings with the learned potential PET-MAD-S and D3 (160 atoms): 1,879 s on 32 vCPUs (AMD EPYC).", "rev-vdW-DF2 relaxation in VASP, with the learned potential PET-MAD-S choosing the steps, 7 runs (101 to 160 atoms): 744 to 2,265 s each on 32 vCPUs (AMD EPYC, Intel Xeon).", "rev-vdW-DF2 relaxation in VASP, with the learned potential PET-MAD-S choosing the steps, 3 runs (42 atoms): 808 to 1,522 s each on 16 vCPUs (AMD EPYC).", "single points in VASP, in rev-vdW-DF2, optB88-vdW, BEEF-vdW, 2 runs (101 to 160 atoms): 812 to 916 s each on 32 vCPUs (AMD EPYC, Intel Xeon).", "single points in VASP, in r²SCAN+rVV10, 3 runs (42 to 160 atoms): 748 to 2,185 s each on 32 vCPUs (AMD EPYC, Intel Xeon).", "single points in VASP, in rev-vdW-DF2, with spin, 2 runs (101 to 160 atoms): 839 to 1,042 s each on 32 vCPUs (AMD EPYC, Intel Xeon).", "single points in VASP, in rev-vdW-DF2, optB88-vdW, BEEF-vdW (42 atoms): 966 s on 16 vCPUs (AMD EPYC).", "search over packings with the learned potential PET-MAD-S and D3 (101 atoms): 871 s on 16 vCPUs (AMD EPYC)."]}